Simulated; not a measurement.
{"series": "Wet etching by OH⁻, with 3 further water molecules: Si(GeH₃)–H, with H or F on the centre", "what_changes": "the number of F groups on the centre", "about": "These values are gathered from the members' own records, and the series may have further members that aren't given here. A pair of members is compared in the methods that have both. The methods disagree on it if two put it in opposite orders, each by more than any stated margin, and it's otherwise too close to tell if one is within that margin. Signs are counted likewise. A percentage is null where the mean size is within the margin. Agreement between methods doesn't show that they're right.", "quantities": [{"quantity": "the free-energy barrier at 25 °C, in kJ/mol, as the largest rise from the separate reactants, their complex or an intermediate", "methods_and_checks": ["Each cluster is a free molecule, whose name gives the bond that breaks after a dash, or as atoms 1 and 2 of its SMILES, and one step's rate isn't a film's etch rate. The functionals' values are def2-TZVPD single points by PySCF 2.15.1, in SMD water unless another continuum is named, on B3LYP-D4's structures, which a learned potential proposed, and with B3LYP-D4's vibrations. Any CCSD(T) is Psi4 1.11's DLPNO, with MP2's correction to the basis limit and ωB97M-V's solvation. The separate reactants are the cluster alone, and the etchant with its waters, each at 1 mol/L but for water, which is pure. Every method's barrier is along the path whose top is the lowest found by ωB97M-V, though it may start from a minimum beside that path, and every method's highest free energy is on that same path, which needn't be the lowest by the other methods. These calculations missed their check against measurements. ωB97M-V's barriers are 13 kJ/mol (17%) off on average for molecules in water, and order 49 of 53 clearly different pairs rightly, but its differences are about as far off as the measured ones are large. Against films' etch rates it's 27 kJ/mol (30%) off for Si, Ge and their compounds, and 44 (54%) too low for metals' oxides. It orders only 24 of 35 clear pairs of films rightly, and wrongly makes nitride faster than silica in dilute HF, and Ge slower than Si in H₂O₂.", "Water's own path also runs in such a bath, so a barrier above water's doesn't mean that this etchant slows the step."], "members": [{"member": "SiH₂(GeH₃)–H", "note": "Associative.", "ωB97M-V": 67.8, "PBE0-D3(BJ)": 66.3, "r²SCAN-D4": 63.5, "LC-ωPBE-D3(BJ)": 75.1, "CCSD(T)": 75.9, "ωB97M-V in C-PCM": 65.2}, {"member": "SiH(GeH₃)F–H", "note": "Associative. Its record lists a doubt.", "ωB97M-V": 44.6, "PBE0-D3(BJ)": 35.1, "r²SCAN-D4": 32.7, "LC-ωPBE-D3(BJ)": 44.7, "CCSD(T)": 48.1, "ωB97M-V in C-PCM": 50.3}, {"member": "Si(GeH₃)F₂–H", "note": "Associative. Its record lists a doubt.", "ωB97M-V": 75.5, "PBE0-D3(BJ)": 67.0, "r²SCAN-D4": 62.1, "LC-ωPBE-D3(BJ)": 79.6, "CCSD(T)": 80.3, "ωB97M-V in C-PCM": 71.8}], "agreement": {"margin": 4.0, "all methods": {"on_each_member's_sign": {"agree": 3, "disagree": 0}, "on_each_pair's_order": {"agree": 2, "disagree": 0, "too_close_to_tell": 1}}, "PBE0-D3(BJ) against ωB97M-V": {"on_each_member's_sign": {"agree": 3, "disagree": 0}, "on_each_pair's_order": {"agree": 2, "disagree": 0, "too_close_to_tell": 1}, "mean_difference": -6.5, "mean_absolute_difference_as_percent_of_the_mean_size": 10.4, "mean_absolute_difference_in_changes_between_members_as_percent_of_their_mean_size": 25.9}, "r²SCAN-D4 against ωB97M-V": {"on_each_member's_sign": {"agree": 3, "disagree": 0}, "on_each_pair's_order": {"agree": 2, "disagree": 0, "too_close_to_tell": 1}, "mean_difference": -9.87, "mean_absolute_difference_as_percent_of_the_mean_size": 15.8, "mean_absolute_difference_in_changes_between_members_as_percent_of_their_mean_size": 29.4}, "LC-ωPBE-D3(BJ) against ωB97M-V": {"on_each_member's_sign": {"agree": 3, "disagree": 0}, "on_each_pair's_order": {"agree": 3, "disagree": 0}, "mean_difference": 3.83, "mean_absolute_difference_as_percent_of_the_mean_size": 6.1, "mean_absolute_difference_in_changes_between_members_as_percent_of_their_mean_size": 23.3}, "CCSD(T) against ωB97M-V": {"on_each_member's_sign": {"agree": 3, "disagree": 0}, "on_each_pair's_order": {"agree": 3, "disagree": 0}, "mean_difference": 5.47, "mean_absolute_difference_as_percent_of_the_mean_size": 8.7, "mean_absolute_difference_in_changes_between_members_as_percent_of_their_mean_size": 14.9}, "ωB97M-V in C-PCM against ωB97M-V": {"on_each_member's_sign": {"agree": 3, "disagree": 0}, "on_each_pair's_order": {"agree": 3, "disagree": 0}, "mean_difference": -0.2, "mean_absolute_difference_as_percent_of_the_mean_size": 6.4, "mean_absolute_difference_in_changes_between_members_as_percent_of_their_mean_size": 30.4}}}, {"quantity": "the path's highest free energy above the separate reactants at 25 °C, in kJ/mol", "methods_and_checks": ["Each cluster is a free molecule, whose name gives the bond that breaks after a dash, or as atoms 1 and 2 of its SMILES, and one step's rate isn't a film's etch rate. The functionals' values are def2-TZVPD single points by PySCF 2.15.1, in SMD water unless another continuum is named, on B3LYP-D4's structures, which a learned potential proposed, and with B3LYP-D4's vibrations. Any CCSD(T) is Psi4 1.11's DLPNO, with MP2's correction to the basis limit and ωB97M-V's solvation. The separate reactants are the cluster alone, and the etchant with its waters, each at 1 mol/L but for water, which is pure. Every method's barrier is along the path whose top is the lowest found by ωB97M-V, though it may start from a minimum beside that path, and every method's highest free energy is on that same path, which needn't be the lowest by the other methods. These calculations missed their check against measurements. ωB97M-V's barriers are 13 kJ/mol (17%) off on average for molecules in water, and order 49 of 53 clearly different pairs rightly, but its differences are about as far off as the measured ones are large. Against films' etch rates it's 27 kJ/mol (30%) off for Si, Ge and their compounds, and 44 (54%) too low for metals' oxides. It orders only 24 of 35 clear pairs of films rightly, and wrongly makes nitride faster than silica in dilute HF, and Ge slower than Si in H₂O₂.", "Water's own path also runs in such a bath, so a barrier above water's doesn't mean that this etchant slows the step."], "members": [{"member": "SiH₂(GeH₃)–H", "ωB97M-V": 67.8, "PBE0-D3(BJ)": 66.3, "r²SCAN-D4": 63.5, "LC-ωPBE-D3(BJ)": 75.1, "CCSD(T)": 75.9, "ωB97M-V in C-PCM": 65.2}, {"member": "SiH(GeH₃)F–H", "ωB97M-V": 33.5, "PBE0-D3(BJ)": 33.2, "r²SCAN-D4": 32.2, "LC-ωPBE-D3(BJ)": 35.1, "CCSD(T)": 34.4, "ωB97M-V in C-PCM": 43.8}, {"member": "Si(GeH₃)F₂–H", "ωB97M-V": 37.4, "PBE0-D3(BJ)": 41.8, "r²SCAN-D4": 36.1, "LC-ωPBE-D3(BJ)": 41.8, "CCSD(T)": 45.1, "ωB97M-V in C-PCM": 41.6}], "agreement": {"margin": 4.0, "all methods": {"on_each_member's_sign": {"agree": 3, "disagree": 0}, "on_each_pair's_order": {"agree": 2, "disagree": 0, "too_close_to_tell": 1}}, "PBE0-D3(BJ) against ωB97M-V": {"on_each_member's_sign": {"agree": 3, "disagree": 0}, "on_each_pair's_order": {"agree": 2, "disagree": 0, "too_close_to_tell": 1}, "mean_difference": 0.867, "mean_absolute_difference_as_percent_of_the_mean_size": 4.5, "mean_absolute_difference_in_changes_between_members_as_percent_of_their_mean_size": 17.2}, "r²SCAN-D4 against ωB97M-V": {"on_each_member's_sign": {"agree": 3, "disagree": 0}, "on_each_pair's_order": {"agree": 2, "disagree": 0, "too_close_to_tell": 1}, "mean_difference": -2.3, "mean_absolute_difference_as_percent_of_the_mean_size": 5.0, "mean_absolute_difference_in_changes_between_members_as_percent_of_their_mean_size": 8.7}, "LC-ωPBE-D3(BJ) against ωB97M-V": {"on_each_member's_sign": {"agree": 3, "disagree": 0}, "on_each_pair's_order": {"agree": 2, "disagree": 0, "too_close_to_tell": 1}, "mean_difference": 4.43, "mean_absolute_difference_as_percent_of_the_mean_size": 9.6, "mean_absolute_difference_in_changes_between_members_as_percent_of_their_mean_size": 16.6}, "CCSD(T) against ωB97M-V": {"on_each_member's_sign": {"agree": 3, "disagree": 0}, "on_each_pair's_order": {"agree": 2, "disagree": 0, "too_close_to_tell": 1}, "mean_difference": 5.57, "mean_absolute_difference_as_percent_of_the_mean_size": 12.0, "mean_absolute_difference_in_changes_between_members_as_percent_of_their_mean_size": 21.0}, "ωB97M-V in C-PCM against ωB97M-V": {"on_each_member's_sign": {"agree": 3, "disagree": 0}, "on_each_pair's_order": {"agree": 2, "disagree": 0, "too_close_to_tell": 1}, "mean_difference": 3.97, "mean_absolute_difference_as_percent_of_the_mean_size": 12.3, "mean_absolute_difference_in_changes_between_members_as_percent_of_their_mean_size": 37.6}}}]}